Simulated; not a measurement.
{"material": "Ccce AuSn₄(010) on P4₁2₁2 TeO₂(101)", "family": "metals on semiconductors and insulators", "design": {"substrate": "TeO2", "film": "AuSn4", "fit": 1}, "method": "One abrupt interface between two stoichiometric slabs in vacuum, at 0 K, with the film strained to the substrate. Indices are on the axes of each space group's standard setting. Each crystal was relaxed beforehand in r²SCAN+rVV10 in VASP. The learned potential PET-MAD ranked its faces and endings, and with D3 chose the arrangement, and but for magnetic metals and some other magnets set the film's thinning and inner displacements and each slab's far face, which DFT holds as they are. r²SCAN+rVV10 in our DFT code (PAW, 480 eV, dipole correction) relaxed up to 6 Å on each side of the interface, and the same atoms of each slab alone, for up to three pairs of endings. The values are those of the pair with the highest work of separation less the cost of its two cuts, which is the potential's less what the bare slabs gain in DFT. Band edges are those of the unstrained bulk crystals in HSE06, plus any spin–orbit shift from r²SCAN in VASP, lined up by the atoms' potentials in each slab's middle, and followed to the interface along any field there.", "check_against_measurements": {"summary": "The barriers were compared with published measurements on 249 pairs, whatever face was measured and with a pair's two barriers related by its measured gap, and were 0.45 eV off for electrons and 0.53 for holes (root mean square), with the largest misses on wide gaps. Their differences between two substrates under one metal beat predicting none, though for electrons only narrowly without the gaps of over 5 eV, but those between two metals on one substrate didn't: they were 0.44 eV off against 0.38, though 70% of those measured at 0.2 eV or more had the right sign. The works were compared with those of 62 pairs, mostly from liquid drops on ceramics or glass and then raised by 28% (the median by which the solid metals' calculated surface energies exceed their liquids' measured surface tensions), and were 0.76 J/m² too high on average, most of all on nitrides, SiC and diamond, and their differences were worse than predicting none (1.04 against 0.54 J/m²). The dipole is unchecked. Where two metals' barriers were calculated to differ by 0.65 eV or more, the measured difference was typically a third of that, so a ranking of metals is the calculation's, and may not hold in real contacts. The 25 electron barriers that were calculated at 0.6 eV or less, with 1.5 eV or more for holes, were 0.5 eV too low on average. About a fifth of the library was added after this comparison: most of its magnets, ordered alloys and semimetals, every crystal of over 24 atoms, and those with Pr, Nd or a noble gas. Eleven electron barriers with those metals, seven of them Cr's, were then 0.77 eV off, or 0.43 without Cr on BN, which was 2.2 eV too low. Three more were stopped unfinished.", "properties": {"electron barrier": {"bar": "missed, with an error in a change of substrate of 0.63 eV, against a bar of 0.40 and 1.31 for predicting no change", "least_change_taken_as_resolved": "0.65 eV"}, "hole barrier": {"bar": "missed, with an error in a change of substrate of 0.80 eV, against a bar of 0.40 and 1.71 for predicting no change", "least_change_taken_as_resolved": "0.8 eV"}}, "failed": {"a barrier's change between two metals on one substrate": "an error of 0.44 eV, against a bar of 0.40 and 0.38 for predicting no change", "work of separation": "an error in a change of 1.04 J/m², against a bar of 0.45 and 0.54 for predicting no change"}}, "known_limit": "Against measurements of liquid metals on crystals with a gap, this method's works of separation did worse than predicting no change. They are those of ideal, clean faces, and can be many times the measured ones, above all on diamond, SiC and nitrides.", "warnings": ["Nothing tests how far the two crystals would react in time, or whether this interface could be grown. Other faces, endings or oxygen contents can give very different values."], "caution": "Some of these results are doubtful; see the notes after them.", "substrate": {"formula": "TeO2", "space_group": "P4_12_12", "lattice_lengths_A": [4.776, 4.776, 7.6], "face": "(101)", "cells_in_the_ending": 1, "outer_planes_before_relaxing": "TeO₂, TeO at 0.9 Å, O at 1.2 Å, TeO at 1.7 Å", "on_the_relaxed_bare_face": "each element's outermost atom lies at a depth of 0.0 Å for O and 0.1 Å for Te", "hse06_gap_eV": 4.13, "r2scan_rvv10_gap_without_spin_orbit_coupling_eV": 3.46, "spin_orbit_coupling_included": true, "bare_ionisation_energy_eV": 7.07, "bare_electron_affinity_eV": 2.94}, "film": {"formula": "AuSn4", "space_group": "Ccce", "lattice_lengths_A": [6.533, 11.803, 6.516], "face": "(010)", "cells_in_the_ending": 1, "outer_planes_before_relaxing": "Au, Sn₄ at 1.5 Å (the cut goes through a plane of Au₂, and leaves it partly filled, with Au)", "on_the_relaxed_bare_face": "each element's outermost atom lies at a depth of 0.0 Å for Au and 0.4 Å for Sn", "note": "The lattice lengths are the unstrained crystal's, and the bare levels the strained film's.", "bare_work_function_eV": 4.31}, "fit": "2 cells of AuSn₄(010) on 2 of TeO₂(101), with [10-1] along [10-1], in 85.7 Å² and 160 atoms; the film is strained by +3.5% and −2.7% in the plane and +0.0% along its normal", "values": {"electron_barrier_eV": 1.17, "hole_barrier_eV": 2.95, "work_of_separation_J_per_m2": 0.4, "shortest_distance_across_A": 2.14, "interface_dipole_eV": 0.2}, "standard_errors": {}, "definitions": {"electron_barrier_eV": "The substrate's conduction edge less the Fermi level.", "hole_barrier_eV": "The Fermi level less the substrate's valence edge.", "work_of_separation_J_per_m2": "The energy to part the interface into two relaxed slabs, with the film still strained.", "shortest_distance_across_A": "The shortest distance between an atom of the substrate and one of the film.", "interface_dipole_eV": "How far joining raises the film's levels against the substrate's, from where a common vacuum level puts them."}, "search": ["the learned potential PET-MAD, with D3's dispersion, relaxed 32 placings, and has a work of separation of 0.47 J/m² for this one", "TeO₂ ends, before relaxing and in one cell of its face, in TeO₂, TeO at 0.9 Å, O at 1.2 Å, TeO at 1.7 Å", "AuSn₄ ends, before relaxing and in one cell of its face, in Au, Sn₄ at 1.5 Å (the cut goes through a plane of Au₂, and leaves it partly filled, with Au)"], "other_endings": [], "bonding": "shortest distance across 2.14 Å (Sn–O, the film's atom first); contacts within 1.17 times their covalent radii and 0.7 Å of both atoms' shortest: Sn–O 2.3 per nm² at 2.14 Å, Au–Te 1.2 per nm² at 3.11 Å", "structure": {"cell_A": [[0.0, 8.976, 0.0], [-9.552, 0.0, 0.0], [0.0, 0.0, 44.8]], "symbols": "Te O O O Te O O Te O O O Te Te O O O Te O O Te O O O Te Te O O O Te O O Te O O O Te Te O O O Te O O Te O O O Te Te O O O Te O O Te O O O Te Te O O O Te O O Te O O O Te Te O O O Te O O Te O O O Te Te O O O Te O O Te O O O Te Te O O O Te O O Te O O O Te Te O O O Te O O Te O O O Te Au Sn Sn Sn Sn Sn Sn Sn Sn Au Au Sn Sn Sn Sn Sn Sn Sn Sn Au Au Sn Sn Sn Sn Sn Sn Sn Sn Au Au Sn Sn Sn Sn Sn Sn Sn Sn Au", "substrate_atoms": 120, "positions_from_the_learned_potential_A": [[-0.04, 7.47, 6.97], [-4.05, 5.41, 7.11], [-0.91, 0.23, 6.87], [-0.75, 2.97, 7.37], [-2.1, 1.7, 7.7], [-1.4, 6.71, 8.05], [-3.74, 8.15, 8.46], [-4.61, 4.39, 8.59], [-3.21, 3.12, 8.85], [-3.16, 5.57, 9.74], [-1.66, 1.05, 9.44], [-2.5, 7.32, 9.73], [-0.09, 1.4, 10.88], [-4.12, 7.74, 11.04], [-0.65, 3.18, 11.09], [-1.15, 5.8, 11.6], [-2.28, 4.29, 11.9], [-1.23, 0.51, 12.11], [-3.62, 1.86, 12.53], [-4.67, 7.05, 12.73], [-3.54, 5.57, 13.02], [-3.04, 8.14, 13.54], [-1.73, 3.69, 13.6], [-2.5, 0.96, 13.74], [-0.11, 3.95, 14.94], [-4.12, 1.22, 15.07], [-0.66, 5.74, 15.14], [-1.16, 8.32, 15.66], [-2.28, 6.83, 15.95], [-1.23, 3.05, 16.15], [-3.62, 4.4, 16.57], [-4.67, 0.62, 16.77], [-3.54, 8.11, 17.06], [-3.04, 1.71, 17.58], [-1.73, 6.23, 17.65], [-2.5, 3.5, 17.78], [-0.11, 6.49, 18.98], [-4.12, 3.76, 19.11], [-0.66, 8.29, 19.18], [-1.16, 1.88, 19.7], [-2.28, 0.4, 19.99], [-1.23, 5.59, 20.19], [-3.62, 6.94, 20.61], [-4.67, 3.17, 20.83], [-3.56, 1.65, 21.15], [-3.01, 4.22, 21.63], [-1.69, 8.78, 21.7], [-2.49, 6.03, 21.83], [-0.05, 0.13, 22.96], [-4.17, 6.25, 23.15], [-0.65, 1.88, 23.22], [-1.14, 4.44, 23.85], [-2.31, 2.97, 24.17], [-1.22, 8.16, 24.2], [-3.68, 0.55, 24.73], [-4.67, 5.68, 24.89], [-3.55, 4.2, 25.27], [-3.01, 6.82, 25.58], [-1.66, 2.32, 25.82], [-2.38, 8.6, 25.75], [-4.82, 7.47, 6.97], [-8.83, 5.41, 7.11], [-5.68, 0.23, 6.87], [-5.52, 2.97, 7.37], [-6.88, 1.7, 7.7], [-6.18, 6.71, 8.05], [-8.52, 8.15, 8.46], [-9.38, 4.39, 8.59], [-7.99, 3.12, 8.85], [-7.93, 5.57, 9.74], [-6.44, 1.05, 9.44], [-7.28, 7.32, 9.73], [-4.87, 1.4, 10.88], [-8.89, 7.74, 11.04], [-5.42, 3.18, 11.09], [-5.92, 5.8, 11.6], [-7.05, 4.29, 11.9], [-6.01, 0.51, 12.11], [-8.4, 1.86, 12.53], [-9.44, 7.05, 12.73], [-8.32, 5.57, 13.02], [-7.82, 8.14, 13.54], [-6.51, 3.69, 13.6], [-7.27, 0.96, 13.74], [-4.88, 3.95, 14.94], [-8.9, 1.22, 15.07], [-5.43, 5.74, 15.14], [-5.93, 8.32, 15.66], [-7.05, 6.83, 15.95], [-6.01, 3.05, 16.15], [-8.4, 4.4, 16.57], [-9.44, 0.62, 16.77], [-8.32, 8.11, 17.06], [-7.82, 1.71, 17.58], [-6.51, 6.23, 17.65], [-7.27, 3.5, 17.78], [-4.88, 6.49, 18.98], [-8.9, 3.76, 19.11], [-5.43, 8.29, 19.18], [-5.93, 1.88, 19.7], [-7.05, 0.4, 19.99], [-6.01, 5.59, 20.19], [-8.4, 6.94, 20.61], [-9.45, 3.18, 20.83], [-8.34, 1.66, 21.15], [-7.81, 4.23, 21.64], [-6.49, 8.76, 21.7], [-7.25, 6.03, 21.83], [-4.87, 0.11, 22.98], [-8.88, 6.29, 23.24], [-5.47, 1.87, 23.21], [-5.95, 4.44, 23.82], [-7.11, 2.97, 24.18], [-6.02, 8.13, 24.22], [-8.43, 0.56, 24.73], [-9.41, 5.68, 24.95], [-8.27, 4.22, 25.33], [-7.84, 6.86, 25.78], [-6.37, 2.32, 25.8], [-7.17, 8.63, 25.81], [-4.13, 2.66, 37.93], [-6.75, 2.63, 37.45], [-1.5, 2.7, 37.46], [-8.93, 0.76, 37.47], [-8.87, 4.56, 37.47], [-5.67, 2.67, 34.67], [-2.56, 2.68, 34.68], [-8.89, 1.16, 34.56], [-8.9, 4.19, 34.56], [-1.73, 4.92, 33.07], [-1.74, 0.43, 33.1], [-8.89, 8.7, 31.54], [-8.9, 5.68, 31.65], [-7.28, 2.68, 31.37], [-0.95, 2.67, 31.38], [-8.97, 8.96, 28.54], [-8.95, 5.24, 28.76], [-6.35, 2.75, 27.9], [-2.01, 2.65, 27.92], [-8.95, 2.62, 28.7], [-8.9, 7.15, 37.93], [-1.97, 7.12, 37.45], [-6.28, 7.19, 37.46], [-4.16, 5.25, 37.47], [-4.1, 0.07, 37.47], [-0.9, 7.16, 34.67], [-7.34, 7.17, 34.68], [-4.12, 5.65, 34.56], [-4.13, 8.68, 34.56], [-6.51, 0.43, 33.07], [-6.51, 4.92, 33.1], [-4.13, 4.14, 31.45], [-4.11, 1.2, 31.44], [-2.59, 7.17, 31.61], [-5.63, 7.16, 31.63], [-4.13, 4.55, 28.54], [-4.24, 0.83, 28.54], [-1.59, 7.08, 28.89], [-6.77, 7.08, 28.96], [-4.21, 7.18, 28.21]], "relaxed_positions_A": [[-0.04, 7.47, 6.97], [-4.05, 5.41, 7.11], [-0.91, 0.23, 6.87], [-0.75, 2.97, 7.37], [-2.1, 1.7, 7.7], [-1.4, 6.71, 8.05], [-3.74, 8.15, 8.46], [-4.61, 4.39, 8.59], [-3.21, 3.12, 8.85], [-3.16, 5.57, 9.74], [-1.66, 1.05, 9.44], [-2.5, 7.32, 9.73], [-0.09, 1.4, 10.88], [-4.12, 7.74, 11.04], [-0.65, 3.18, 11.09], [-1.15, 5.8, 11.6], [-2.28, 4.29, 11.9], [-1.23, 0.51, 12.11], [-3.62, 1.86, 12.53], [-4.67, 7.05, 12.73], [-3.54, 5.57, 13.02], [-3.04, 8.14, 13.54], [-1.73, 3.69, 13.6], [-2.5, 0.96, 13.74], [-0.11, 3.95, 14.94], [-4.12, 1.22, 15.07], [-0.66, 5.74, 15.14], [-1.16, 8.32, 15.66], [-2.28, 6.83, 15.95], [-1.23, 3.05, 16.15], [-3.62, 4.4, 16.57], [-4.67, 0.62, 16.77], [-3.54, 8.11, 17.06], [-3.04, 1.71, 17.58], [-1.73, 6.23, 17.65], [-2.5, 3.5, 17.78], [-0.11, 6.49, 18.98], [-4.12, 3.76, 19.11], [-0.66, 8.29, 19.18], [-1.16, 1.88, 19.7], [-2.28, 0.4, 19.99], [-1.23, 5.59, 20.19], [-3.62, 6.94, 20.61], [-4.66, 3.16, 20.83], [-3.55, 1.65, 21.12], [-3.02, 4.22, 21.62], [-1.71, 8.77, 21.7], [-2.51, 6.03, 21.84], [-0.08, 0.1, 23.01], [-4.18, 6.24, 23.11], [-0.65, 1.87, 23.21], [-1.14, 4.42, 23.8], [-2.29, 2.93, 24.12], [-1.2, 8.17, 24.26], [-3.68, 0.5, 24.7], [-4.65, 5.65, 24.85], [-3.55, 4.17, 25.19], [-2.96, 6.74, 25.46], [-1.66, 2.34, 25.77], [-2.48, 8.53, 25.84], [-4.82, 7.47, 6.97], [-8.83, 5.41, 7.11], [-5.68, 0.23, 6.87], [-5.52, 2.97, 7.37], [-6.88, 1.7, 7.7], [-6.18, 6.71, 8.05], [-8.52, 8.15, 8.46], [-9.38, 4.39, 8.59], [-7.99, 3.12, 8.85], [-7.93, 5.57, 9.74], [-6.44, 1.05, 9.44], [-7.28, 7.32, 9.73], [-4.87, 1.4, 10.88], [-8.89, 7.74, 11.04], [-5.42, 3.18, 11.09], [-5.92, 5.8, 11.6], [-7.05, 4.29, 11.9], [-6.01, 0.51, 12.11], [-8.4, 1.86, 12.53], [-9.44, 7.05, 12.73], [-8.32, 5.57, 13.02], [-7.82, 8.14, 13.54], [-6.51, 3.69, 13.6], [-7.27, 0.96, 13.74], [-4.88, 3.95, 14.94], [-8.9, 1.22, 15.07], [-5.43, 5.74, 15.14], [-5.93, 8.32, 15.66], [-7.05, 6.83, 15.95], [-6.01, 3.05, 16.15], [-8.4, 4.4, 16.57], [-9.44, 0.62, 16.77], [-8.32, 8.11, 17.06], [-7.82, 1.71, 17.58], [-6.51, 6.23, 17.65], [-7.27, 3.5, 17.78], [-4.88, 6.49, 18.98], [-8.9, 3.76, 19.11], [-5.43, 8.29, 19.18], [-5.93, 1.88, 19.7], [-7.05, 0.4, 19.99], [-6.01, 5.59, 20.19], [-8.4, 6.94, 20.61], [-9.44, 3.16, 20.83], [-8.32, 1.66, 21.12], [-7.82, 4.24, 21.63], [-6.5, 8.76, 21.69], [-7.27, 6.03, 21.83], [-4.86, 0.09, 23.0], [-8.89, 6.28, 23.21], [-5.45, 1.85, 23.19], [-5.93, 4.43, 23.74], [-7.08, 2.96, 24.13], [-6.02, 8.12, 24.24], [-8.4, 0.57, 24.7], [-9.43, 5.65, 24.9], [-8.24, 4.24, 25.25], [-7.9, 6.89, 25.75], [-6.34, 2.35, 25.74], [-7.18, 8.62, 25.8], [-4.15, 2.62, 38.02], [-6.77, 2.58, 37.54], [-1.52, 2.65, 37.55], [-8.95, 0.72, 37.56], [-8.89, 4.52, 37.56], [-5.69, 2.62, 34.76], [-2.58, 2.64, 34.77], [-8.91, 1.12, 34.65], [-8.92, 4.14, 34.65], [-1.75, 4.87, 33.15], [-1.75, 0.38, 33.19], [-8.93, 8.65, 31.67], [-8.93, 5.46, 31.7], [-6.9, 2.63, 31.42], [-1.47, 2.62, 31.43], [-9.01, 8.98, 28.72], [-8.97, 5.19, 28.8], [-6.34, 2.8, 27.83], [-2.07, 2.71, 27.84], [-8.97, 2.6, 28.27], [-8.92, 7.11, 38.02], [-1.99, 7.07, 37.54], [-6.3, 7.14, 37.55], [-4.18, 5.21, 37.56], [-4.12, 0.03, 37.56], [-0.92, 7.11, 34.76], [-7.36, 7.12, 34.77], [-4.14, 5.61, 34.65], [-4.14, 8.63, 34.65], [-6.53, 0.38, 33.15], [-6.53, 4.87, 33.19], [-4.19, 4.13, 31.36], [-4.16, 1.04, 31.37], [-2.63, 7.11, 31.66], [-5.69, 7.09, 31.66], [-4.16, 4.63, 28.47], [-4.27, 0.89, 28.43], [-1.61, 7.05, 28.91], [-6.8, 7.06, 28.95], [-4.24, 7.25, 28.06]], "largest_force_eV_per_A": 0.083}, "notes_on_the_results": {"warnings": ["The joined cell has rearranged, moving an atom of Sn in AuSn₄ by 1.3 Å, and another search could end elsewhere."]}, "run_times": ["structure search with the learned potential PET-MAD and D3 (160 atoms): 600 s on 16 vCPUs (AMD EPYC).", "r²SCAN+rVV10 potentials and edges of a bulk crystal in our DFT code (12 atoms): 5 s on 16 vCPUs (AMD EPYC).", "HSE06 band edges of a bulk crystal in our DFT code (12 atoms): 10 s on 16 vCPUs (AMD EPYC).", "r²SCAN+rVV10 relaxation of a slab in our DFT code, 3 runs (40 to 160 atoms): 46 to 1,000 s each on 16 vCPUs (AMD EPYC, Intel Xeon).", "r²SCAN+rVV10 single point of a slab in our DFT code, 3 runs (40 to 160 atoms): 36 to 328 s each on 16 vCPUs (AMD EPYC)."]}